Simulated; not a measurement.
{"reaction": "Ir(Me-amd)(CO)2 + CH3OH → Ir(CH3O)(CO)2 + HMe-amd", "what": "Protolysis in the gas: the CH3O of CH3OH takes the place of Me-amd on Ir, and that leaves with its H.", "abbreviations": {"HMe-amd": "N,N'-dimethylacetamidine, C4H10N2", "Me-amd": "N,N'-dimethylacetamidinate, C4H9N2"}, "about": "One reaction of two uncharged molecules in the gas. The first is a precursor for atomic layer or chemical vapour deposition, a fragment of one or the product of its earlier exchanges, and the other a co-reactant, etchant, by-product or radical that it may meet. Such reactions run where doses overlap, and are only analogues of those on a surface. The reaction was listed by rule, so the same pair may react faster in another way, and its molecules may never have been made. Each is taken as a monomer, though some, such as BH3 and many of Al's, dimerise. Formulas show which atoms are joined, and no multiple bonds.", "method": {"program": "PySCF 2.15.1, in Gaussian basis sets with density fitting. Elements beyond Kr have scalar-relativistic core potentials, and lighter ones no relativity.", "search": "The learned potential OrbMol-v2 searched each molecule's shapes, conformers and spins. It sought the path from random guesses with the bonds half made, and by drawing the free molecules together, and followed each saddle down on both sides. Isomers of one complex are taken to interconvert freely.", "structures": "The lowest few forms of each molecule and the lowest path's saddles were relaxed in ωB97X-D3(BJ), in def2-TZVP with def2-SVP on C and H. So were that path's intermediates, and the reactants' complex and the deepest one where the potential binds them by over 34 kJ/mol, in one whole spin. That functional also gave the harmonic vibrations (by finite differences), the dipoles, the Mayer bond orders and the Hirshfeld charges, whose free atoms are spherical, spin-restricted Hartree–Fock ones.", "energies": "Single points on those structures in def2-TZVPD, with no counterpoise correction. ωB97M-V is the main method, and each molecule has the spin that is lowest in it. Open shells are unrestricted, and so is a singlet saddle, pair's complex or molecule with a partly filled d shell, where ωB97X-D3(BJ) finds that lower. Those states were tested for stability only in that functional, from which the others start. The d⁰ molecules of Cr, Ru and Os were tested too, unless a doubt says otherwise, but are taken as open shells only where all four functionals prefer that by 8 kJ/mol or more, since exact exchange favours it. Other singlet molecules are restricted and untested. r²SCAN has no exact exchange, and usually puts barriers too low. Spin–orbit coupling is left out, but for the levels of free O, OH and halogen atoms, which are from separate first-order PBE0 runs in our DFT code.", "thermal_terms": "Ideal gases at 1 bar, of rigid rotors with unscaled harmonic vibrations, each in one conformer. The entropy of modes under about 100 cm⁻¹ is damped by Grimme's formula. All the methods share these terms.", "rates": "Transition-state theory from the free reactants over each saddle, with Eckart's tunnelling. That is in series with their meeting, as hard spheres 5 Å across, and with the products' parting, by detailed balance with such a meeting (or for a single product, with its falling apart at kT/h). They're forward rates, in the limit of high pressure, with any complex in a steady state. An error of 10 kJ/mol changes one eightfold at 300 °C. The shared entropies' error can be tenfold too, and isn't in the spread."}, "known_errors": ["Against measurements on small molecules, ωB97M-V missed three of our five marks. Its reaction enthalpies are off by 7 kJ/mol on average (8%) in 27 cases with no transition metal, which passed, and by 20 (24%) in 14 with one, which missed. Its 16 rates of abstraction are off threefold on average, which passed. Its 12 other rates are off twentyfold, and their changes between like cases by 106%, which missed. The worst are its only two of transition metals: Ti(NMe2)4 with NH3 is ten million times too slow, for no known reason, and Fe(CO)4 with H2, which changes spin, 20,000 times too fast. Its 20 activation energies are off by 7 kJ/mol (42%), which missed. In that order CCSD(T), which lacks that Ti case, is off by 6%, 16%, elevenfold, eightfold and 21%. Four more cases have no calculated rate. Nearly all the rates are of silanes and germanes, and none is of Mo, W, Ru, Rh or Ir, nor of an exchange between centres, a silylation, an addition to an oxo or a transfer of O.", "In 47 random cases with a rate, most of them small, a separate search from other random starts gave one over ten times higher in 1 (2%), by 300,000 times, and over ten times lower in 2.", "DFT refines only the potential's lowest saddle for a stage, unless that fails. "], "molecules": {"Ir(Me-amd)(CO)2": {"spin": "singlet", "reacting_bonds": ["Ir–N 2.08 Å, order 0.51; summed over that group's 2 donor atoms, 1.02"], "charges_e": ["Ir +0.06"], "dipole_D": 4.9, "symmetry_number": 1}, "CH3OH": {"spin": "singlet", "reacting_bonds": ["H–O 0.96 Å, order 0.98"], "dipole_D": 1.78, "symmetry_number": 1}, "Ir(CH3O)(CO)2": {"spin": "singlet", "reacting_bonds": ["Ir–O 1.88 Å, order 0.92"], "charges_e": ["Ir +0.15"], "dipole_D": 1.56, "symmetry_number": 1}, "HMe-amd": {"spin": "singlet", "reacting_bonds": ["H–N 1.00 Å, order 0.97"], "dipole_D": 2.53, "symmetry_number": 1}}, "reaction_enthalpy_at_298_K_kJ_mol": {"ωB97M-V": 128.9, "PW6B95-D3(BJ)": 123.6, "PBE0-D3(BJ)": 125.8, "r²SCAN-D4": 112.0, "range": "16.9 kJ/mol, 14% of their mean size", "signs": "agree"}, "of_which_zero_point_kJ_mol": 2.1, "reaction_entropy_at_298_K_J_mol_K": 25.3, "ωB97M-V_reaction_free_energy_at_1_bar_kJ_mol": {"100 °C": 118.7, "200 °C": 115.0, "300 °C": 111.2, "400 °C": 107.2}, "paths": [{"whole_spin": "singlet", "tries": 64, "path": "The lowest found. A lower one may exist.", "stages": [{"no_barrier": "On the potential the free products can fall together into the reactants' complex with no barrier. ωB97X-D3(BJ) single points at 21 places on that approach, from +9 to -98 kJ/mol over those molecules in their lowest spins, show none over 4 kJ/mol, though one between two of them wouldn't show, and that functional and basis tend to bind more than ωB97M-V does."}], "lowest_complexes_found": [{"what": "the products' complex", "enthalpy_over_the_free_reactants_at_298_K_kJ_mol": {"ωB97M-V": -47.8, "PW6B95-D3(BJ)": -41.0, "PBE0-D3(BJ)": -47.1, "r²SCAN-D4": -58.1, "range": "17.1 kJ/mol, 35% of their mean size", "signs": "agree"}, "entropy_at_298_K_J_mol_K": -178.9, "parting": ["Ir–N 2.13 Å, order 0.43", "H–O 1.67 Å, order 0.14"], "forming": ["Ir–O 2.01 Å, order 0.56", "H–N 1.04 Å, order 0.89"], "charge_on_the_first_reactants_atoms_e": 0.14}, {"what": "the reactants' complex", "enthalpy_over_the_free_reactants_at_298_K_kJ_mol": {"ωB97M-V": -26.8, "PW6B95-D3(BJ)": -23.9, "PBE0-D3(BJ)": -26.3, "r²SCAN-D4": -28.9, "range": "5.0 kJ/mol, 19% of their mean size", "signs": "agree"}, "entropy_at_298_K_J_mol_K": -142.5, "parting": ["Ir–N 2.08 Å, order 0.54; summed over that group's 2 donor atoms, 1.07", "H–O 0.97 Å, order 0.90"], "forming": ["Ir–O 3.37 Å, order 0.00", "H–N 2.75 Å, order 0.00"], "charge_on_the_first_reactants_atoms_e": 0.05}]}], "rates": {"no_saddle": "The methods enter only by the reaction's free energy, so their agreement says nothing of the rate's error.", "°C": [100, 200, 300, 400], "log10_rate_constant_cm3_per_molecule_and_s": {"ωB97M-V": [-26.2, -22.2, -19.6, -17.8], "PW6B95-D3(BJ)": [-25.4, -21.6, -19.1, -17.3], "PBE0-D3(BJ)": [-25.7, -21.9, -19.3, -17.5], "r²SCAN-D4": [-23.8, -20.3, -18.1, -16.4], "range": [2.4, 1.9, 1.5, 1.4]}, "ωB97M-V_log10_chance_per_collision": [-16.8, -12.9, -10.3, -8.5], "ωB97M-V_limited_at_300_°C_by": "the products' parting, so this is only a ceiling, and the need to line up can make the real rate far lower"}, "run_times": ["search over shapes, conformers and spins, with the learned potential OrbMol-v2, 4 runs (6 to 20 atoms): 12 to 117 s each on 4 vCPUs (AMD EPYC, Intel Xeon).", "ωB97X-D3(BJ) relaxations and vibrations, and single points in four functionals, in PySCF (20 atoms): 1,633 s on 16 vCPUs (AMD EPYC).", "ωB97X-D3(BJ) relaxations and vibrations, and single points in four functionals, in PySCF (6 atoms): 31 s on 4 vCPUs (AMD EPYC).", "ωB97X-D3(BJ) relaxations and vibrations, and single points in four functionals, in PySCF, 2 runs (10 to 16 atoms): 518 to 607 s each on 8 vCPUs (AMD EPYC, Intel Xeon).", "search for a reaction's path, with the learned potential OrbMol-v2 (26 atoms): 1,001 s on 16 vCPUs (AMD EPYC).", "ωB97X-D3(BJ) single points along a path, in PySCF (26 atoms): 1,193 s on 16 vCPUs (AMD EPYC).", "ωB97X-D3(BJ) relaxation of a complex, its vibrations, and single points in four functionals, in PySCF, 2 runs (26 atoms): 2,539 to 2,864 s each on 16 vCPUs (AMD EPYC)."]}